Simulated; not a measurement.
{"formula": "Cs3PoF8", "space_group": "I-42m", "property": "magnetic ground state among collinear orders", "method": {"name": "r²SCAN", "program": "dft", "known_error": "On oxides and halides that come out as metals without a U in our tests, it told rightly whether a magnet has a net moment or is an antiferromagnet in 25 of 44, and gave moments to 32 of 38 that have no magnetic order."}, "notes": ["The moments are spins alone, and a site's is that within a sphere whose radius is about 0.4 of its atom's shortest bond.", "A label such as F1 counts that element's sites, in the structure's order.", "The values with spin–orbit coupling rest on a further run, with no atom moved and the spins started along c. All the others leave it out.", "The polarisation is averaged over about 0.1 eV.", "Nearly all the compounds of Po from which the hull is built are copies of like elements' compounds, so a missing competing phase is likelier than usual.", "Without a U, r²SCAN can turn an insulating oxide or halide with moments into a metal.", "r²SCAN can give a metal moments that are too large, or that the real one lacks, and can choose the wrong order."], "caution": "Some of these results are doubtful; see the notes after them.", "values": {"magnetic_order": "ferromagnetic", "kind_of_order_is_decided_in_this_method": false, "net_moment_μB_per_formula_unit": 1.0, "magnetisation_T": 0.047, "site_moments_μB": {"Po": 0.13, "F1": 0.1, "F2": 0.1}, "spin_polarisation_at_fermi_level_percent": 22, "with_spin_orbit": {"net_spin_moment_μB_per_formula_unit": 0.99}, "without_it_on_the_same_k_points": {"net_spin_moment_μB_per_formula_unit": 0.99}, "list_of_orders": [{"order": "parallel spins", "energy_meV_per_magnetic_atom": 0}, {"order": "no moments", "energy_meV_per_magnetic_atom": 8.4}]}, "structure": {"cell": {"a": 7.265, "c": 9.377}, "sites": [["Cs", "2a", 0, 0, 0], ["Cs", "4d", 0, 0.5, 0.25], ["Po", "2b", 0, 0, 0.5], ["F", "8i", 0.123, 0.123, 0.3119], ["F", "8i", 0.2009, 0.2009, 0.5648]], "relaxed_in": "r²SCAN", "starting_structure": "a guess, made by putting other elements into another crystal's structure, with its cell estimated from like compounds, by learned potentials and a fit to DFT's volumes"}, "ground_state": {"method": "r²SCAN", "program": "dft", "energy_above_hull_meV_per_atom": 0}, "notes_on_the_results": {"notes": ["By their coarse meshes of k-points, the list's energies can be several meV off.", "The magnetic order is undecided, since a rougher run with opposed spins, which are slight within the atomic spheres, ended near or below parallel spins and wasn't followed up. The values are for the lowest of the other states.", "No state is clearly lower than this one, of those found from five collinear starts. The list's distances and energies, per Po or F atom, are from rougher runs with fewer k-points, on the structure relaxed from parallel spins. With the full k-points, and relaxed only where that promised a gain, the best other state lies 8.5 meV per Po or F atom higher. One rougher run, whose opposed spins are slight within the atomic spheres, ended 1.0 meV per Po or F atom below parallel spins, and isn't counted among the other states. So parallel spins may lead by less or not at all.", "It isn't a half-metal: the majority spin has a gap of 5.98 eV, but the bands that touch have opposite spins."]}}